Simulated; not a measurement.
{"formula": "VTc2O9", "space_group": "Cmc2_1", "property": "Bader charges", "method": {"name": "r²SCAN+rVV10, with Bader's analysis of the density", "program": "our DFT code", "known_error": "In our tests on over 100 crystals, our DFT code's and VASP's mean charges of an element differed by 0.01 e in the median, and by about 0.3 e at most, in perchlorates, where our DFT code's match a calculation with all the electrons."}, "notes": ["Sites are numbered by element in the order of the structure's list, and are given only where an element's atoms differ by 0.05 e or more.", "A Bader charge is not an oxidation state: in a salt it's usually smaller, and in an alloy it also counts how the atoms share the space.", "Our own script averages the atoms' charges, and gives any maximum of the density on a bond between two like atoms of a non-metal or metalloid to those atoms.", "The remaining notes are on the crystal's structure and ground state.", "Without a U, the gap in r²SCAN+rVV10 of a compound with moments on an open d shell can be several times too narrow.", "r²SCAN+rVV10 can choose the wrong magnetic order, or give one to a crystal that really has none."], "structure": {"cell": {"a": 5.58, "b": 14.423, "c": 8.75}, "sites": [["V", "4a", 0, 0.1169, 0], ["Tc", "4a", 0, 0.2242, 0.4192], ["Tc", "4a", 0, 0.4745, 0.0934], ["O", "4a", 0, 0.0659, 0.8423], ["O", "4a", 0, 0.1295, 0.5309], ["O", "4a", 0, 0.1926, 0.2317], ["O", "4a", 0, 0.3997, 0.242], ["O", "4a", 0, 0.4161, 0.9265], ["O", "8b", 0.2447, 0.212, 0.9634], ["O", "8b", 0.2517, 0.4536, 0.6052]], "relaxed_in": "r²SCAN+rVV10", "starting_structure": "a guess, made by putting other elements into another crystal's structure, and relaxing or resizing it with learned potentials"}, "values": {"mean_charges_e": {"V": 2.18, "Tc": 2.63, "O": -0.83}, "charges_of_unlike_sites_e": {"O1": -0.68, "O2": -0.73, "O3": -0.83, "O4": -0.76, "O5": -0.75, "O6": -0.92, "O7": -0.92}, "mean_basin_volumes_Å3": {"V": 7.2, "Tc": 10.7, "O": 15.9}}, "ground_state": {"method": "r²SCAN+rVV10", "program": "our DFT code", "energy_above_hull_meV_per_atom": 8, "magnetic_order": "antiferromagnetic"}, "notes_on_the_results": {"notes": ["The basins leave out 2% of the cell, where the density is under 0.001 electrons per bohr³."]}, "run_times": {"this_property": ["Our DFT code, r²SCAN+rVV10 single point with Bader charges (48 atoms, 60 k-points, spin-polarised): 6.6 min on 16 vCPUs (Intel Xeon)."]}}